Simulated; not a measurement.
{"material": "Pnma Sb₂Se₃(101) on R-3m CsICl₂(11-20)", "family": "junctions of semiconductors and insulators", "design": {"substrate": "CsICl2", "film": "Sb2Se3", "fit": 1}, "method": "One abrupt interface between two stoichiometric slabs in vacuum, at 0 K, with the film strained to the substrate. Indices are on the axes of each space group's standard setting. Each crystal was relaxed beforehand in r²SCAN+rVV10 in VASP. The learned potential PET-MAD ranked its faces and endings, and with D3 chose the arrangement, and but for magnetic metals and some other magnets set the film's thinning and inner displacements and each slab's far face, which DFT holds as they are. r²SCAN+rVV10 in our DFT code (PAW, 480 eV, dipole correction) relaxed up to 6 Å on each side of the interface, and the same atoms of each slab alone, for up to three pairs of endings. The values are those of the pair with the highest work of separation less the cost of its two cuts, which is the potential's less what the bare slabs gain in DFT. Band edges are those of the unstrained bulk crystals in HSE06, plus any spin–orbit shift from r²SCAN in VASP, lined up by the atoms' potentials in each slab's middle, and followed to the interface along any field there.", "check_against_measurements": {"summary": "The valence offsets were compared with published measurements on 103 pairs, whatever face was measured, and the conduction offsets on 40, many of them derived from measured gaps. They were 0.91 and 0.93 eV off (root mean square). Half of the valence offsets were within 0.38 eV, but 19 missed by over 1 eV, and the worst by 3.9 eV. Sorted afterwards, those with a face that is said to be made neutral by a partly filled plane, or with a warning of a field, did no better than predicting no change, and those with a gap of over 6 eV were about 1.2 eV off. The work and the dipole are unchecked. About a fifth of the library was added after this comparison: most of its magnets, ordered alloys and semimetals, every crystal of over 24 atoms, and those with Pr, Nd or a noble gas.", "properties": {"valence offset": {"bar": "missed, with a mean error in a change of 0.92 eV, against a bar of 0.35 and 1.76 for predicting no change", "least_change_taken_as_resolved": "0.95 eV"}, "conduction offset": {"bar": "missed, with a mean error in a change of 0.70 eV, against a bar of 0.35 and 1.42 for predicting no change", "least_change_taken_as_resolved": "0.95 eV"}}}, "warnings": ["Nothing tests how far the two crystals would react in time, or whether this interface could be grown. Other faces, endings or oxygen contents can give very different values."], "caution": "Some of these results are doubtful; see the notes after them.", "substrate": {"formula": "CsICl2", "space_group": "R-3m", "lattice_lengths_A": [6.236, 6.236, 12.248], "face": "(11-20)", "cells_in_the_ending": 1, "outer_planes_before_relaxing": "CsICl₂, CsICl₂ at 3.1 Å", "on_the_relaxed_bare_face": "each element's outermost atom lies at a depth of 0.0 Å for I, 0.0 Å for Cl and 0.4 Å for Cs", "hse06_gap_eV": 3.21, "r2scan_rvv10_gap_without_spin_orbit_coupling_eV": 2.47, "spin_orbit_coupling_included": true, "bare_ionisation_energy_eV": 6.56, "bare_electron_affinity_eV": 3.36}, "film": {"formula": "Sb2Se3", "space_group": "Pnma", "lattice_lengths_A": [11.993, 3.991, 11.636], "face": "(101)", "cells_in_the_ending": 1, "outer_planes_before_relaxing": "Se, Se at 1.4 Å, Sb at 1.8 Å, SbSe at 2.2 Å", "on_the_relaxed_bare_face": "each element's outermost atom lies at a depth of 0.0 Å for Se and 1.6 Å for Sb", "note": "The lattice lengths are the unstrained crystal's, and the bare levels the strained film's.", "hse06_gap_eV": 1.34, "r2scan_rvv10_gap_without_spin_orbit_coupling_eV": 1.12, "spin_orbit_coupling_included": true, "bare_ionisation_energy_eV": 5.95, "bare_electron_affinity_eV": 4.61}, "fit": "2 cells of Sb₂Se₃(101) on 3 of CsICl₂(11-20), with [010] along [2-201], in 132.3 Å² and 192 atoms; the film is strained by +4.3% and −5.0% in the plane and −0.3% along its normal", "values": {"valence_offset_eV": 0.77, "conduction_offset_eV": -1.09, "work_of_separation_J_per_m2": 0.19, "shortest_distance_across_A": 3.44, "interface_dipole_eV": 0.16, "alignment": "straddling (type I), with the lower conduction edge in Sb₂Se₃ and the higher valence edge in Sb₂Se₃"}, "standard_errors": {}, "definitions": {"valence_offset_eV": "The film's valence edge less the substrate's.", "conduction_offset_eV": "The film's conduction edge less the substrate's.", "work_of_separation_J_per_m2": "The energy to part the interface into two relaxed slabs, with the film still strained.", "shortest_distance_across_A": "The shortest distance between an atom of the substrate and one of the film.", "interface_dipole_eV": "How far joining raises the film's levels against the substrate's, from where a common vacuum level puts them."}, "search": ["the learned potential PET-MAD, with D3's dispersion, relaxed 32 placings, and has a work of separation of 0.18 J/m² for this one", "CsICl₂ ends, before relaxing and in one cell of its face, in CsICl₂, CsICl₂ at 3.1 Å", "Sb₂Se₃ ends, before relaxing and in one cell of its face, in Se, Se at 1.4 Å, Sb at 1.8 Å, SbSe at 2.2 Å"], "other_endings": [], "bonding": "shortest distance across 3.44 Å (Se–Cl, the film's atom first); contacts within 1.17 times their covalent radii and 0.7 Å of both atoms' shortest: Se–Cs 3.8 per nm² at 3.76–4.21 Å", "structure": {"cell_A": [[-1.701, 8.101, 0.0], [-16.331, 0.0, 0.0], [0.0, 0.0, 57.6]], "symbols": "Cs I Cl Cl Cs I Cl Cl Cs I Cl Cl Cs I Cl Cl Cs I Cl Cl Cs I Cl Cl Cs I Cl Cl Cs I Cl Cl Cs I Cl Cl Cs I Cl Cl Cs I Cl Cl Cs I Cl Cl Cs I Cl Cl Cs I Cl Cl Cs I Cl Cl Cs I Cl Cl Cs I Cl Cl Cs I Cl Cl Se Se Sb Se Sb Sb Se Sb Se Se Se Se Sb Se Sb Sb Se Sb Se Se Se Se Sb Se Sb Sb Se Sb Se Se Se Se Sb Se Sb Sb Se Sb Se Se Se Se Sb Se Sb Sb Se Sb Se Se Se Se Sb Se Sb Sb Se Sb Se Se Se Se Sb Se Sb Sb Se Sb Se Se Se Se Sb Se Sb Sb Se Sb Se Se Se Se Sb Se Sb Sb Se Sb Se Se Se Se Sb Se Sb Sb Se Sb Se Se Se Se Sb Se Sb Sb Se Sb Se Se Se Se Sb Se Sb Sb Se Sb Se Se", "substrate_atoms": 72, "positions_from_the_learned_potential_A": [[-9.02, 4.05, 7.28], [-9.87, 8.1, 6.93], [-6.34, 1.79, 6.97], [-11.7, 6.3, 6.98], [-7.15, 8.1, 10.17], [-6.3, 4.05, 10.26], [-9.84, 5.76, 10.26], [-8.2, 2.34, 10.26], [-9.02, 4.05, 13.38], [-9.87, 8.1, 13.38], [-6.25, 1.69, 13.38], [-11.78, 6.41, 13.38], [-7.14, 8.1, 16.49], [-6.29, 4.05, 16.49], [-9.82, 5.74, 16.49], [-8.21, 2.36, 16.49], [-9.01, 4.03, 19.68], [-8.15, 0.01, 19.61], [-6.25, 1.72, 19.62], [-11.75, 6.41, 19.62], [-10.83, 0.05, 22.66], [-6.21, 4.03, 22.91], [-9.86, 5.77, 22.85], [-8.05, 2.27, 22.89], [-3.57, 4.05, 7.28], [-4.43, 8.1, 6.93], [-0.9, 1.79, 6.97], [-6.26, 6.3, 6.98], [-1.71, 8.1, 10.17], [-0.86, 4.05, 10.26], [-4.4, 5.76, 10.26], [-2.76, 2.34, 10.26], [-3.57, 4.05, 13.38], [-4.42, 8.1, 13.38], [-0.81, 1.69, 13.38], [-6.34, 6.41, 13.38], [-1.7, 8.1, 16.49], [-0.85, 4.05, 16.49], [-4.38, 5.74, 16.49], [-2.76, 2.36, 16.49], [-3.59, 4.09, 19.62], [-2.73, 0.06, 19.7], [-0.84, 1.8, 19.76], [-6.3, 6.42, 19.64], [-7.17, 8.04, 22.62], [-1.29, 3.49, 23.48], [-4.42, 5.88, 23.02], [-2.83, 1.56, 24.32], [-14.46, 4.05, 7.28], [-15.32, 8.1, 6.93], [-11.78, 1.79, 6.97], [-17.15, 6.3, 6.98], [-12.6, 8.1, 10.17], [-11.74, 4.05, 10.26], [-15.29, 5.76, 10.26], [-13.64, 2.34, 10.26], [-14.46, 4.05, 13.38], [-15.31, 8.1, 13.38], [-11.69, 1.69, 13.38], [-17.22, 6.41, 13.38], [-12.59, 8.1, 16.49], [-11.74, 4.05, 16.49], [-15.27, 5.74, 16.49], [-13.65, 2.36, 16.49], [-14.46, 4.06, 19.59], [-15.34, 8.05, 19.61], [-11.7, 1.62, 19.58], [-17.3, 6.41, 19.57], [-1.7, 8.05, 22.72], [-11.75, 4.06, 22.73], [-16.0, 5.27, 22.69], [-13.59, 2.29, 22.55], [-8.32, 2.91, 50.67], [-11.74, 4.3, 49.42], [-9.19, 4.85, 49.05], [-14.99, 3.24, 49.17], [-16.16, 0.9, 48.66], [-12.04, 2.18, 47.64], [-2.48, 2.4, 47.63], [-5.78, 8.07, 47.01], [-9.7, 2.63, 46.66], [-6.17, 1.61, 46.24], [-15.64, 0.99, 46.09], [-13.03, 4.02, 45.47], [-1.46, 2.62, 45.27], [-3.05, 0.2, 44.65], [-10.64, 4.6, 44.63], [-5.6, 1.64, 43.6], [-7.72, 3.31, 43.46], [-13.41, 1.73, 43.18], [-10.84, 2.38, 42.82], [-16.36, 0.96, 42.52], [-13.83, 3.77, 41.42], [-3.01, 2.36, 41.11], [-16.78, 3.0, 40.76], [-6.13, 1.42, 40.48], [-8.25, 3.09, 40.33], [-3.22, 0.12, 39.31], [-10.8, 4.53, 39.3], [-12.39, 2.03, 38.71], [-0.85, 0.69, 38.42], [-14.5, 3.68, 37.91], [-7.7, 3.14, 37.7], [-4.18, 2.07, 37.18], [-9.82, 4.79, 36.91], [-11.41, 2.28, 36.32], [-1.81, 2.64, 36.3], [-13.96, 3.73, 35.28], [-15.23, 1.35, 35.14], [-6.28, 7.87, 34.85], [-2.02, 0.41, 34.5], [-8.38, 3.05, 34.19], [-5.01, 1.81, 33.09], [-11.37, 4.44, 32.78], [-8.81, 5.09, 32.44], [-14.49, 3.5, 32.15], [-15.76, 1.13, 32.0], [-11.58, 2.21, 30.98], [-2.04, 2.67, 30.88], [-3.64, 0.24, 30.27], [-9.21, 2.81, 30.07], [-5.77, 1.82, 29.48], [-15.27, 1.19, 29.35], [-12.54, 4.17, 29.0], [-1.05, 2.85, 28.48], [-2.64, 0.45, 27.89], [-10.16, 4.5, 27.97], [-5.24, 1.95, 26.91], [-7.36, 3.64, 26.6], [-13.13, 1.93, 26.9], [-10.61, 2.44, 26.16], [-14.44, 3.78, 25.53], [-9.17, 6.96, 50.67], [-10.89, 0.25, 49.42], [-8.34, 0.8, 49.05], [-15.84, 7.29, 49.17], [-17.01, 4.95, 48.66], [-12.89, 6.23, 47.64], [-3.33, 6.45, 47.63], [-4.93, 4.02, 47.01], [-10.55, 6.68, 46.66], [-7.03, 5.66, 46.24], [-16.49, 5.04, 46.09], [-13.88, 8.07, 45.47], [-2.31, 6.67, 45.27], [-3.9, 4.25, 44.65], [-9.79, 0.55, 44.63], [-6.45, 5.69, 43.6], [-8.57, 7.37, 43.46], [-14.26, 5.78, 43.18], [-11.69, 6.43, 42.82], [-17.21, 5.01, 42.52], [-14.68, 7.82, 41.42], [-3.86, 6.41, 41.11], [-17.63, 7.05, 40.76], [-6.98, 5.47, 40.48], [-9.1, 7.14, 40.33], [-4.08, 4.17, 39.31], [-9.95, 0.48, 39.3], [-13.24, 6.08, 38.71], [-1.71, 4.74, 38.42], [-15.35, 7.73, 37.91], [-8.56, 7.19, 37.7], [-5.04, 6.13, 37.18], [-8.96, 0.74, 36.91], [-12.26, 6.34, 36.32], [-2.66, 6.69, 36.3], [-14.81, 7.78, 35.28], [-16.08, 5.4, 35.14], [-5.43, 3.82, 34.85], [-2.87, 4.46, 34.5], [-9.23, 7.1, 34.19], [-5.86, 5.86, 33.09], [-10.52, 0.39, 32.78], [-7.96, 1.04, 32.44], [-15.34, 7.55, 32.15], [-16.61, 5.18, 32.0], [-12.43, 6.26, 30.98], [-2.9, 6.68, 30.9], [-4.46, 4.29, 30.26], [-10.04, 6.82, 30.1], [-6.6, 5.95, 29.45], [-16.11, 5.25, 29.35], [-11.67, 0.12, 29.02], [-1.85, 6.91, 28.54], [-3.46, 4.45, 27.88], [-9.38, 0.46, 27.85], [-6.13, 5.97, 26.86], [-8.12, 7.7, 26.34], [-13.99, 5.98, 26.91], [-11.5, 6.52, 26.12], [-15.21, 7.86, 25.37]], "relaxed_positions_A": [[-9.02, 4.05, 7.28], [-9.87, 8.1, 6.93], [-6.34, 1.79, 6.97], [-11.7, 6.3, 6.98], [-7.15, 8.1, 10.17], [-6.3, 4.05, 10.26], [-9.84, 5.76, 10.26], [-8.2, 2.34, 10.26], [-9.02, 4.05, 13.38], [-9.87, 8.1, 13.38], [-6.25, 1.69, 13.38], [-11.78, 6.41, 13.38], [-7.14, 8.1, 16.49], [-6.29, 4.05, 16.49], [-9.82, 5.74, 16.49], [-8.21, 2.36, 16.49], [-9.02, 4.03, 19.73], [-8.16, 0.01, 19.6], [-6.24, 1.72, 19.6], [-11.75, 6.42, 19.6], [-10.83, 0.04, 22.7], [-6.21, 4.03, 22.89], [-9.86, 5.77, 22.8], [-8.05, 2.27, 22.86], [-3.57, 4.05, 7.28], [-4.43, 8.1, 6.93], [-0.9, 1.79, 6.97], [-6.26, 6.3, 6.98], [-1.71, 8.1, 10.17], [-0.86, 4.05, 10.26], [-4.4, 5.76, 10.26], [-2.76, 2.34, 10.26], [-3.57, 4.05, 13.38], [-4.42, 8.1, 13.38], [-0.81, 1.69, 13.38], [-6.34, 6.41, 13.38], [-1.7, 8.1, 16.49], [-0.85, 4.05, 16.49], [-4.38, 5.74, 16.49], [-2.76, 2.36, 16.49], [-3.59, 4.1, 19.69], [-2.73, 0.06, 19.69], [-0.84, 1.78, 19.73], [-6.3, 6.43, 19.62], [-7.18, 8.03, 22.62], [-1.3, 3.49, 23.46], [-4.41, 5.87, 22.94], [-2.84, 1.55, 24.3], [-14.46, 4.05, 7.28], [-15.32, 8.1, 6.93], [-11.78, 1.79, 6.97], [-17.15, 6.3, 6.98], [-12.6, 8.1, 10.17], [-11.74, 4.05, 10.26], [-15.29, 5.76, 10.26], [-13.64, 2.34, 10.26], [-14.46, 4.05, 13.38], [-15.31, 8.1, 13.38], [-11.69, 1.69, 13.38], [-17.22, 6.41, 13.38], [-12.59, 8.1, 16.49], [-11.74, 4.05, 16.49], [-15.27, 5.74, 16.49], [-13.65, 2.36, 16.49], [-14.46, 4.06, 19.62], [-15.33, 8.05, 19.59], [-11.7, 1.61, 19.57], [-17.31, 6.41, 19.54], [-1.69, 8.05, 22.73], [-11.76, 4.04, 22.7], [-16.01, 5.27, 22.66], [-13.59, 2.27, 22.51], [-8.29, 2.91, 50.68], [-11.72, 4.3, 49.43], [-9.16, 4.85, 49.06], [-14.96, 3.25, 49.18], [-16.13, 0.9, 48.67], [-12.01, 2.19, 47.65], [-2.46, 2.41, 47.64], [-5.75, 8.08, 47.02], [-9.67, 2.63, 46.67], [-6.15, 1.61, 46.25], [-15.62, 0.99, 46.1], [-13.0, 4.02, 45.48], [-1.44, 2.62, 45.29], [-3.02, 0.2, 44.66], [-10.61, 4.61, 44.64], [-5.57, 1.64, 43.62], [-7.69, 3.32, 43.48], [-13.38, 1.74, 43.19], [-10.82, 2.38, 42.84], [-16.33, 0.97, 42.53], [-13.8, 3.78, 41.43], [-2.99, 2.36, 41.12], [-16.76, 3.01, 40.78], [-6.1, 1.42, 40.49], [-8.22, 3.1, 40.34], [-3.2, 0.13, 39.32], [-10.77, 4.54, 39.31], [-12.37, 2.03, 38.72], [-0.83, 0.7, 38.44], [-14.47, 3.68, 37.92], [-7.68, 3.15, 37.72], [-4.16, 2.08, 37.2], [-9.79, 4.79, 36.92], [-11.38, 2.29, 36.33], [-1.78, 2.64, 36.31], [-13.93, 3.73, 35.29], [-15.2, 1.35, 35.15], [-6.25, 7.88, 34.86], [-1.99, 0.42, 34.51], [-8.36, 3.05, 34.2], [-4.98, 1.81, 33.1], [-11.34, 4.45, 32.8], [-8.78, 5.09, 32.45], [-14.46, 3.51, 32.17], [-15.73, 1.13, 32.02], [-11.55, 2.21, 30.99], [-2.05, 2.66, 30.89], [-3.65, 0.25, 30.27], [-9.2, 2.82, 30.05], [-5.78, 1.82, 29.46], [-15.24, 1.19, 29.37], [-12.55, 4.18, 29.0], [-1.04, 2.85, 28.51], [-2.62, 0.45, 27.9], [-10.18, 4.51, 27.99], [-5.22, 1.94, 26.89], [-7.36, 3.62, 26.58], [-13.16, 1.93, 26.86], [-10.63, 2.44, 26.16], [-14.44, 3.8, 25.47], [-9.14, 6.96, 50.68], [-10.87, 0.25, 49.43], [-8.31, 0.8, 49.06], [-15.81, 7.3, 49.18], [-16.98, 4.95, 48.67], [-12.86, 6.24, 47.65], [-3.31, 6.46, 47.64], [-4.9, 4.03, 47.02], [-10.52, 6.68, 46.67], [-7.0, 5.66, 46.25], [-16.47, 5.04, 46.1], [-13.85, 8.07, 45.48], [-2.29, 6.67, 45.29], [-3.88, 4.25, 44.66], [-9.76, 0.56, 44.64], [-6.42, 5.69, 43.62], [-8.54, 7.37, 43.48], [-14.23, 5.79, 43.19], [-11.67, 6.43, 42.84], [-17.18, 5.02, 42.53], [-14.65, 7.83, 41.43], [-3.84, 6.41, 41.12], [-17.61, 7.06, 40.78], [-6.95, 5.47, 40.49], [-9.07, 7.15, 40.34], [-4.05, 4.18, 39.32], [-9.92, 0.49, 39.31], [-13.22, 6.08, 38.72], [-1.68, 4.75, 38.44], [-15.32, 7.73, 37.92], [-8.53, 7.2, 37.72], [-5.01, 6.13, 37.2], [-8.94, 0.74, 36.92], [-12.23, 6.34, 36.33], [-2.63, 6.69, 36.31], [-14.78, 7.78, 35.29], [-16.05, 5.4, 35.15], [-5.4, 3.82, 34.86], [-2.84, 4.47, 34.51], [-9.21, 7.1, 34.2], [-5.83, 5.86, 33.1], [-10.49, 0.4, 32.8], [-7.93, 1.04, 32.45], [-15.31, 7.56, 32.17], [-16.58, 5.18, 32.02], [-12.4, 6.26, 30.99], [-2.9, 6.68, 30.91], [-4.44, 4.3, 30.27], [-10.04, 6.83, 30.07], [-6.61, 5.93, 29.43], [-16.08, 5.26, 29.37], [-11.68, 0.12, 29.03], [-1.82, 6.91, 28.57], [-3.44, 4.45, 27.89], [-9.4, 0.48, 27.85], [-6.13, 5.95, 26.85], [-8.12, 7.68, 26.32], [-14.01, 5.98, 26.88], [-11.52, 6.53, 26.12], [-15.23, 7.87, 25.32]], "largest_force_eV_per_A": 0.03}, "notes_on_the_results": {"warnings": ["The joined cell has rearranged, moving an atom of Cl in CsICl₂ by 1.8 Å and an atom of Se in Sb₂Se₃ by 1.3 Å, and another search could end elsewhere."]}, "run_times": ["structure search with the learned potential PET-MAD and D3 (192 atoms): 300 s on 16 vCPUs (AMD EPYC).", "r²SCAN+rVV10 potentials and edges of a bulk crystal in our DFT code, 2 runs (4 to 20 atoms): 6 to 27 s each on 16 vCPUs (AMD EPYC, Intel Xeon).", "HSE06 band edges of a bulk crystal in our DFT code, 2 runs (4 to 20 atoms): 6 to 43 s each on 16 vCPUs (AMD EPYC).", "r²SCAN+rVV10 relaxation of a slab in our DFT code, 3 runs (72 to 192 atoms): 57 to 494 s each on 16 vCPUs (AMD EPYC).", "r²SCAN+rVV10 single point of a slab in our DFT code, 3 runs (72 to 192 atoms): 74 to 592 s each on 16 vCPUs (AMD EPYC)."]}